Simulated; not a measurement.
{"formula": "NaRaH3", "space_group": "Pm-3m", "property": "Bader charges", "method": {"name": "r²SCAN, with Bader's analysis of the density", "program": "our DFT code", "known_error": "In our tests on over 100 crystals, our DFT code's and VASP's mean charges of an element differed by 0.01 e in the median, and by about 0.3 e at most, in perchlorates, where our DFT code's match a calculation with all the electrons."}, "notes": ["A Bader charge is not an oxidation state: in a salt it's usually smaller, and in an alloy it also counts how the atoms share the space.", "Our own script averages the atoms' charges, and gives any maximum of the density on a bond between two like atoms of a non-metal or metalloid to those atoms.", "The values leave out spin–orbit coupling.", "The remaining notes are on the crystal's structure and ground state.", "Nearly all the compounds of Ra from which the hull is built are copies of like elements' compounds, so a missing competing phase is likelier than usual.", "The gap in r²SCAN is typically 20 to 30% too narrow, by our tests."], "structure": {"cell": {"a": 4.338}, "sites": [["Na", "1a", 0, 0, 0], ["Ra", "1b", 0.5, 0.5, 0.5], ["H", "3d", 0.5, 0, 0]], "relaxed_in": "r²SCAN", "starting_structure": "a guess, made by putting other elements into another crystal's structure, with its cell estimated from like compounds, by learned potentials and a fit to DFT's volumes"}, "values": {"mean_charges_e": {"Na": 0.8, "Ra": 1.46, "H": -0.76}, "mean_basin_volumes_Å3": {"Na": 8.3, "Ra": 32.1, "H": 13.7}}, "ground_state": {"method": "r²SCAN", "program": "our DFT code", "energy_above_hull_meV_per_atom": 0, "magnetic_order": "none"}, "run_times": {"this_property": ["Our DFT code, r²SCAN single point with Bader charges (5 atoms, 500 k-points): 4 s on 4 vCPUs (Intel Xeon)."]}}